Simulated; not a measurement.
{"formula": "Sc2SeO6", "space_group": "P321", "property": "Bader charges", "method": {"name": "r²SCAN, with Bader's analysis of the density", "program": "our DFT code", "known_error": "In our tests on over 100 crystals, our DFT code's and VASP's mean charges of an element differed by 0.01 e in the median, and by about 0.3 e at most, in perchlorates, where our DFT code's match a calculation with all the electrons."}, "notes": ["A Bader charge is not an oxidation state: in a salt it's usually smaller, and in an alloy it also counts how the atoms share the space.", "Our own script averages the atoms' charges, and gives any maximum of the density on a bond between two like atoms of a non-metal or metalloid to those atoms.", "The remaining notes are on the crystal's structure and ground state.", "The gap in r²SCAN is typically 20 to 30% too narrow, by our tests."], "structure": {"cell": {"a": 8.476, "c": 4.795}, "sites": [["Sc", "3e", 0.3742, 0, 0], ["Sc", "3f", 0.7096, 0, 0.5], ["Se", "1a", 0, 0, 0], ["Se", "2d", "1/3", "2/3", 0.4982], ["O", "6g", 0.0861, 0.201, 0.2087], ["O", "6g", 0.1336, 0.5844, 0.2846], ["O", "6g", 0.2268, 0.4654, 0.7129]], "relaxed_in": "r²SCAN", "starting_structure": "a guess, made by putting other elements into another crystal's structure, and relaxing or resizing it with learned potentials"}, "values": {"mean_charges_e": {"Sc": 2.16, "Se": 2.99, "O": -1.22}, "mean_basin_volumes_Å3": {"Sc": 8.6, "Se": 6.0, "O": 12.7}}, "ground_state": {"method": "r²SCAN", "program": "our DFT code", "energy_above_hull_meV_per_atom": 31, "magnetic_order": "none"}, "run_times": {"this_property": ["Our DFT code, r²SCAN single point with Bader charges (27 atoms, 180 k-points): 19 s on 16 vCPUs (AMD EPYC)."]}}